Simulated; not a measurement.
{"formula": "Cs2KLuSb2", "space_group": "Ibam", "property": "Bader charges", "method": {"name": "r²SCAN+rVV10, with Bader's analysis of the density", "program": "our DFT code", "known_error": "In our tests on over 100 crystals, our DFT code's and VASP's mean charges of an element differed by 0.01 e in the median, and by about 0.3 e at most, in perchlorates, where our DFT code's match a calculation with all the electrons."}, "notes": ["A Bader charge is not an oxidation state: in a salt it's usually smaller, and in an alloy it also counts how the atoms share the space.", "Our own script averages the atoms' charges, and gives any maximum of the density on a bond between two like atoms of a non-metal or metalloid to those atoms.", "The values leave out spin–orbit coupling.", "The remaining notes are on the crystal's structure and ground state.", "The gap in r²SCAN+rVV10 is typically 20 to 30% too narrow, by our tests."], "values": {"mean_charges_e": {"Cs": 0.7, "K": 0.72, "Lu": 1.59, "Sb": -1.86}, "mean_basin_volumes_Å3": {"Cs": 45.0, "K": 23.1, "Lu": 19.6, "Sb": 62.7}}, "structure": {"cell": {"a": 8.024, "b": 17.225, "c": 7.553}, "sites": [["Cs", "8j", 0.2283, 0.1795, 0], ["K", "4a", 0, 0, 0.25], ["Lu", "4b", 0.5, 0, 0.25], ["Sb", "8j", 0.2002, 0.4034, 0]], "relaxed_in": "r²SCAN+rVV10", "starting_structure": "a guess, made by putting other elements into another crystal's structure, and relaxing or resizing it with learned potentials"}, "ground_state": {"method": "r²SCAN+rVV10", "program": "our DFT code", "energy_above_hull_meV_per_atom": 0, "magnetic_order": "none"}, "run_times": {"this_property": ["Our DFT code, r²SCAN+rVV10 single point with Bader charges (12 atoms, 75 k-points): 75 s on 4 vCPUs (Intel Xeon)."]}}